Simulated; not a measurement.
{"formula": "Ga2GeAt6", "space_group": "R3", "property": "orbital make-up of the electronic states", "method": {"name": "r²SCAN+rVV10, with Löwdin's projections of the states", "program": "our DFT code", "known_error": "In our tests on 61 crystals, our DFT code and VASP agreed within 0.05 eV on a centre and 1 point on a share nine times in ten, but another choice of orbitals often changes a share by 10 to 60% of itself, and typically moves a centre by 0.1 eV, or by 0.3 for an early metal's d and 0.7 for a metal's p."}, "notes": ["Our DFT code projects the states on free atoms' orbitals, made orthogonal by Löwdin's method, and our own script averages over energy, so counts and shares are approximate.", "A shell's centre is the mean energy of the middle 80% of its filled states, over all its element's atoms, and its marks are the means around their 10% and 90% points. Its count includes its share of the bonds, so a formally empty shell has one too.", "Energies are from the valence-band top, and states are counted down to −17 eV. A shell may have gaps between its marks, so its centre is a mean and needn't be a level. Weight in a distant band can pull a mark far out, and the centre too.", "The shares of the highest filled and the lowest empty state are means over any states that are degenerate with them. Those within 0.3 eV can differ, since a flatter band nearby can outweigh that state.", "The rest of the states lies in shells that aren't named, such as most elements' outer s, or in no orbital, as between the atoms.", "These states are calculated without spin–orbit coupling, which would split At 6p.", "The remaining notes are on the crystal's structure and ground state.", "Nearly all the compounds of At from which the hull is built are copies of like elements' compounds, so a missing competing phase is likelier than usual.", "Spin–orbit coupling, left out unless a result names it, is strong in At. In our r²SCAN tests it raised four astatides' formation energies by 0.2 eV per At atom, lowered KAtF₄'s by as much, and narrowed the astatides' gaps by up to 0.9 eV.", "The gap in r²SCAN+rVV10 is typically 20 to 30% too narrow, by our tests.", "With spin–orbit coupling a gap in r²SCAN+rVV10 is usually too narrow, so it needn't be nearer the real one than the gap without."], "structure": {"cell": {"a": 7.437, "c": 22.8}, "sites": [["Ga", "3a", 0, 0, 0], ["Ga", "3a", 0, 0, 0.1041], ["Ge", "3a", 0, 0, 0.384], ["At", "9b", 0.0095, 0.3495, 0.962], ["At", "9b", 0.0078, 0.657, 0.1403]], "relaxed_in": "r²SCAN+rVV10", "starting_structure": "a guess, made by putting other elements into a known structure and scaling its cell"}, "values": {"filled_shells": {"Ga 4s": {"electrons_per_atom": 1.2, "centre_eV": -6.27, "lower_mark_eV": -10.2, "upper_mark_eV": -2.9}, "Ga 4p": {"electrons_per_atom": 1.8, "centre_eV": -4.19, "lower_mark_eV": -14.5, "upper_mark_eV": -1.1}, "Ge 4s": {"electrons_per_atom": 2.0, "centre_eV": -7.2, "lower_mark_eV": -8.1, "upper_mark_eV": -1.0}, "Ge 4p": {"electrons_per_atom": 1.9, "centre_eV": -3.04, "lower_mark_eV": -8.7, "upper_mark_eV": -1.8}, "At 6p": {"electrons_per_atom": 5.1, "centre_eV": -2.02, "lower_mark_eV": -4.1, "upper_mark_eV": -0.7}}, "shares_within_0.3_eV_of_the_valence_band_top_percent": {"At 6p": 78, "Ga 4p": 9, "Ga 4s": 5, "Ge 4s": 5, "Ge 4p": 1, "the rest": 2}, "shares_within_0.3_eV_of_the_conduction_band_bottom_percent": {"At 6p": 42, "Ga 4s": 23, "Ge 4p": 20, "Ga 4p": 7, "the rest": 8}, "shares_of_the_highest_filled_state_percent": {"At 6p": 79, "Ga 4s": 7, "Ge 4s": 7, "Ga 4p": 5, "the rest": 2}, "shares_of_the_lowest_empty_state_percent": {"At 6p": 35, "Ge 4p": 25, "Ga 4s": 20, "Ga 4p": 9, "the rest": 10}}, "ground_state": {"method": "r²SCAN+rVV10", "program": "our DFT code", "energy_above_hull_meV_per_atom": 32, "magnetic_order": "none"}, "run_times": {"this_property": ["Our DFT code, r²SCAN+rVV10 single point with density of states (9 atoms, 4×4×4 k-mesh, 9×9×9 k-mesh for the density of states): 90 s on 16 vCPUs (Intel Xeon)."]}}